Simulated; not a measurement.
{"material": "Pm-3m LaMg(111) on P-3m1 BaMg₂Sb₂(0001)", "family": "metals on semiconductors and insulators", "design": {"substrate": "BaMg2Sb2", "film": "LaMg", "fit": 1}, "method": "One abrupt interface between two stoichiometric slabs in vacuum, at 0 K, with the film strained to the substrate. Indices are on the axes of each space group's standard setting. Each crystal was relaxed beforehand in r²SCAN+rVV10 in VASP. The learned potential PET-MAD ranked its faces and endings, and with D3 chose the arrangement, and but for magnetic metals and some other magnets set the film's thinning and inner displacements and each slab's far face, which DFT holds as they are. r²SCAN+rVV10 in our DFT code (PAW, 480 eV, dipole correction) relaxed up to 6 Å on each side of the interface, and the same atoms of each slab alone, for up to three pairs of endings. The values are those of the pair with the highest work of separation less the cost of its two cuts, which is the potential's less what the bare slabs gain in DFT. Band edges are those of the unstrained bulk crystals in HSE06, plus any spin–orbit shift from r²SCAN in VASP, lined up by the atoms' potentials in each slab's middle, and followed to the interface along any field there.", "check_against_measurements": {"summary": "The barriers were compared with published measurements on 249 pairs, whatever face was measured and with a pair's two barriers related by its measured gap, and were 0.45 eV off for electrons and 0.53 for holes (root mean square), with the largest misses on wide gaps. Their differences between two substrates under one metal beat predicting none, though for electrons only narrowly without the gaps of over 5 eV, but those between two metals on one substrate didn't: they were 0.44 eV off against 0.38, though 70% of those measured at 0.2 eV or more had the right sign. The works were compared with those of 62 pairs, mostly from liquid drops on ceramics or glass and then raised by 28% (the median by which the solid metals' calculated surface energies exceed their liquids' measured surface tensions), and were 0.76 J/m² too high on average, most of all on nitrides, SiC and diamond, and their differences were worse than predicting none (1.04 against 0.54 J/m²). The dipole is unchecked. Where two metals' barriers were calculated to differ by 0.65 eV or more, the measured difference was typically a third of that, so a ranking of metals is the calculation's, and may not hold in real contacts. The 25 electron barriers that were calculated at 0.6 eV or less, with 1.5 eV or more for holes, were 0.5 eV too low on average. About a fifth of the library was added after this comparison: most of its magnets, ordered alloys and semimetals, every crystal of over 24 atoms, and those with Pr, Nd or a noble gas. Eleven electron barriers with those metals, seven of them Cr's, were then 0.77 eV off, or 0.43 without Cr on BN, which was 2.2 eV too low. Three more were stopped unfinished.", "properties": {"electron barrier": {"bar": "missed, with an error in a change of substrate of 0.63 eV, against a bar of 0.40 and 1.31 for predicting no change", "least_change_taken_as_resolved": "0.65 eV"}, "hole barrier": {"bar": "missed, with an error in a change of substrate of 0.80 eV, against a bar of 0.40 and 1.71 for predicting no change", "least_change_taken_as_resolved": "0.8 eV"}}, "failed": {"a barrier's change between two metals on one substrate": "an error of 0.44 eV, against a bar of 0.40 and 0.38 for predicting no change", "work of separation": "an error in a change of 1.04 J/m², against a bar of 0.45 and 0.54 for predicting no change"}}, "known_limit": "Against measurements of liquid metals on crystals with a gap, this method's works of separation did worse than predicting no change. They are those of ideal, clean faces, and can be many times the measured ones, above all on diamond, SiC and nitrides.", "warnings": ["Nothing tests how far the two crystals would react in time, or whether this interface could be grown. Other faces, endings or oxygen contents can give very different values."], "caution": "Some of these results are doubtful; see the notes after them.", "substrate": {"formula": "BaMg2Sb2", "space_group": "P-3m1", "lattice_lengths_A": [4.776, 4.776, 8.149], "face": "(0001)", "cells_in_the_ending": 1, "outer_planes_before_relaxing": "Mg, Sb at 0.9 Å", "on_the_relaxed_bare_face": "each element's outermost atom lies at a depth of 0.0 Å for Mg, 0.5 Å for Sb and 2.8 Å for Ba", "hse06_gap_eV": 1.17, "r2scan_rvv10_gap_without_spin_orbit_coupling_eV": 1.16, "spin_orbit_coupling_included": true, "bare_ionisation_energy_eV": 4.18, "bare_electron_affinity_eV": 3.02}, "film": {"formula": "LaMg", "space_group": "Pm-3m", "lattice_lengths_A": [3.963, 3.963, 3.963], "face": "(111)", "cells_in_the_ending": 1, "outer_planes_before_relaxing": "La, Mg at 1.1 Å, La at 2.3 Å", "on_the_relaxed_bare_face": "each element's outermost atom lies at a depth of 0.0 Å for La and 1.1 Å for Mg", "note": "The lattice lengths are the unstrained crystal's, and the bare levels the strained film's.", "bare_work_function_eV": 2.43}, "fit": "3 cells of LaMg(111) on 4 of BaMg₂Sb₂(0001), with [11-2] along [11-20], in 79.0 Å² and 96 atoms; the film is strained by −1.6% and −1.6% in the plane and +0.8% along its normal", "values": {"electron_barrier_eV": 0.22, "hole_barrier_eV": 0.94, "work_of_separation_J_per_m2": 1.55, "shortest_distance_across_A": 2.97, "interface_dipole_eV": -0.8}, "standard_errors": {}, "definitions": {"electron_barrier_eV": "The substrate's conduction edge less the Fermi level.", "hole_barrier_eV": "The Fermi level less the substrate's valence edge.", "work_of_separation_J_per_m2": "The energy to part the interface into two relaxed slabs, with the film still strained.", "shortest_distance_across_A": "The shortest distance between an atom of the substrate and one of the film.", "interface_dipole_eV": "How far joining raises the film's levels against the substrate's, from where a common vacuum level puts them."}, "search": ["the learned potential PET-MAD, with D3's dispersion, relaxed 32 placings of 2 pairs of endings, and has a work of separation of 1.57 J/m² for this one", "BaMg₂Sb₂ ends, before relaxing and in one cell of its face, in Mg, Sb at 0.9 Å", "LaMg ends, before relaxing and in one cell of its face, in La, Mg at 1.1 Å, La at 2.3 Å"], "other_endings": ["in the same DFT with LaMg ending in Mg, La at 1.1 Å, Mg at 2.3 Å, which ranks 0.21 J/m² behind: electron barrier 0.19 eV, hole barrier 0.97 eV, dipole +0.28 eV and work of separation 1.33 J/m², with a bare work function of 3.48 eV for LaMg and Mg–Sb nearest across (its joined cell's furthest atom, of Mg, moved 2.17 Å; less sure, for a rearranged joined cell)"], "bonding": "shortest distance across 2.97 Å (Mg–Mg, the film's atom first); contacts within 1.17 times their covalent radii and 0.7 Å of both atoms' shortest: Mg–Mg 5.1 per nm² at 2.97–3.18 Å, Mg–Sb 1.3 per nm² at 2.97 Å, La–Mg 16.5 per nm² at 3.18–3.81 Å, La–Sb 8.9 per nm² at 3.29–3.48 Å", "structure": {"cell_A": [[9.552, 0.0, 0.0], [-4.776, 8.272, 0.0], [0.0, 0.0, 50.4]], "symbols": "Mg Sb Ba Sb Mg Mg Sb Ba Sb Mg Mg Sb Ba Sb Mg Mg Sb Ba Sb Mg Mg Sb Ba Sb Mg Mg Sb Ba Sb Mg Mg Sb Ba Sb Mg Mg Sb Ba Sb Mg Mg Sb Ba Sb Mg Mg Sb Ba Sb Mg Mg Sb Ba Sb Mg Mg Sb Ba Sb Mg Mg La Mg La Mg La Mg La Mg La Mg La Mg La Mg La Mg La Mg La Mg La Mg La Mg La Mg La Mg La Mg La Mg La Mg La", "substrate_atoms": 60, "positions_from_the_learned_potential_A": [[2.38, 1.38, 7.1], [-0.0, 2.76, 7.64], [0.0, 0.0, 9.94], [2.39, 1.38, 12.12], [0.0, 2.76, 13.0], [2.39, 1.38, 15.02], [0.0, 2.76, 15.9], [0.0, 0.0, 18.08], [2.39, 1.38, 20.27], [0.0, 2.76, 21.15], [2.39, 1.38, 23.17], [0.0, 2.76, 24.04], [-4.76, 8.26, 26.18], [2.43, 1.37, 28.32], [0.04, 1.98, 29.72], [-0.0, 5.52, 7.1], [-2.39, 6.89, 7.64], [-2.39, 4.14, 9.94], [0.0, 5.51, 12.12], [-2.39, 6.89, 13.0], [0.0, 5.51, 15.02], [-2.39, 6.89, 15.9], [-2.39, 4.14, 18.08], [0.0, 5.51, 20.27], [-2.39, 6.89, 21.15], [0.0, 5.51, 23.17], [-2.39, 6.89, 24.04], [-2.37, 4.17, 26.21], [0.09, 5.68, 29.26], [6.2, 3.66, 29.92], [7.16, 1.38, 7.1], [4.77, 2.76, 7.64], [4.78, 0.0, 9.94], [7.16, 1.38, 12.12], [4.78, 2.76, 13.0], [7.16, 1.38, 15.02], [4.78, 2.76, 15.9], [4.78, -0.0, 18.08], [7.16, 1.38, 20.27], [4.78, 2.76, 21.15], [7.16, 1.38, 23.17], [4.78, 2.76, 24.04], [-0.01, 8.24, 26.14], [7.15, 1.4, 28.31], [4.78, 0.61, 29.77], [4.77, 5.52, 7.1], [2.39, 6.89, 7.64], [2.39, 4.14, 9.94], [4.78, 5.51, 12.12], [2.39, 6.89, 13.0], [4.78, 5.51, 15.02], [2.39, 6.89, 15.9], [2.39, 4.14, 18.08], [4.78, 5.51, 20.27], [2.39, 6.89, 21.15], [4.78, 5.51, 23.17], [2.39, 6.89, 24.04], [2.36, 4.14, 26.2], [4.73, 5.5, 28.32], [2.73, 7.12, 29.57], [5.52, 4.08, 43.3], [3.93, 6.83, 42.37], [-2.44, 6.83, 41.48], [5.52, 4.08, 40.13], [3.93, 6.85, 38.98], [-2.44, 6.85, 37.88], [5.52, 4.09, 36.73], [4.0, 6.8, 35.62], [-2.4, 7.01, 34.07], [5.85, 3.98, 33.37], [4.06, 6.66, 32.35], [-2.8, 7.09, 30.34], [0.75, 6.83, 43.3], [3.93, 1.32, 42.37], [7.11, 1.32, 41.48], [0.74, 6.84, 40.13], [3.93, 1.33, 38.98], [7.11, 1.34, 37.88], [0.74, 6.85, 36.73], [3.81, 1.36, 35.69], [6.93, 1.1, 34.84], [0.82, 6.9, 32.73], [3.82, 1.35, 32.49], [7.22, 1.28, 31.84], [0.75, 1.32, 43.3], [-0.85, 4.07, 42.37], [2.34, 4.08, 41.48], [0.74, 1.33, 40.13], [-0.85, 4.09, 38.98], [2.33, 4.09, 37.88], [0.74, 1.34, 36.73], [-0.84, 4.11, 35.36], [2.49, 4.15, 34.13], [0.47, 1.51, 33.29], [-0.78, 4.23, 31.69], [2.75, 3.87, 30.52]], "relaxed_positions_A": [[2.38, 1.38, 7.1], [-0.0, 2.76, 7.64], [0.0, 0.0, 9.94], [2.39, 1.38, 12.12], [0.0, 2.76, 13.0], [2.39, 1.38, 15.02], [0.0, 2.76, 15.9], [0.0, 0.0, 18.08], [2.39, 1.38, 20.27], [0.0, 2.76, 21.15], [2.39, 1.38, 23.17], [0.0, 2.76, 24.04], [-4.76, 8.26, 26.2], [2.44, 1.35, 28.32], [0.06, 1.8, 29.76], [-0.0, 5.52, 7.1], [-2.39, 6.89, 7.64], [-2.39, 4.14, 9.94], [0.0, 5.51, 12.12], [-2.39, 6.89, 13.0], [0.0, 5.51, 15.02], [-2.39, 6.89, 15.9], [-2.39, 4.14, 18.08], [0.0, 5.51, 20.27], [-2.39, 6.89, 21.15], [0.0, 5.51, 23.17], [-2.39, 6.89, 24.04], [-2.36, 4.19, 26.25], [0.11, 5.74, 29.22], [6.08, 3.64, 29.92], [7.16, 1.38, 7.1], [4.77, 2.76, 7.64], [4.78, 0.0, 9.94], [7.16, 1.38, 12.12], [4.78, 2.76, 13.0], [7.16, 1.38, 15.02], [4.78, 2.76, 15.9], [4.78, 0.0, 18.08], [7.16, 1.38, 20.27], [4.78, 2.76, 21.15], [7.16, 1.38, 23.17], [4.78, 2.76, 24.04], [-0.0, 8.24, 26.17], [7.14, 1.42, 28.33], [4.78, 0.53, 29.74], [4.77, 5.52, 7.1], [2.39, 6.89, 7.64], [2.39, 4.14, 9.94], [4.78, 5.51, 12.12], [2.39, 6.89, 13.0], [4.78, 5.51, 15.02], [2.39, 6.89, 15.9], [2.39, 4.14, 18.08], [4.78, 5.51, 20.27], [2.39, 6.89, 21.15], [4.78, 5.51, 23.17], [2.39, 6.89, 24.04], [2.35, 4.14, 26.27], [4.73, 5.51, 28.31], [2.75, 7.13, 29.54], [5.56, 4.1, 43.33], [3.97, 6.85, 42.4], [-2.4, 6.86, 41.52], [5.56, 4.11, 40.16], [3.96, 6.87, 39.01], [-2.41, 6.87, 37.91], [5.55, 4.12, 36.76], [4.02, 6.83, 35.62], [-2.42, 6.99, 34.14], [5.83, 3.96, 33.35], [4.04, 6.69, 32.35], [-2.78, 7.02, 30.4], [0.79, 6.86, 43.33], [3.97, 1.34, 42.4], [7.15, 1.34, 41.52], [0.78, 6.86, 40.16], [3.96, 1.35, 39.01], [7.15, 1.36, 37.91], [0.78, 6.87, 36.76], [3.89, 1.37, 35.66], [7.0, 1.12, 34.85], [0.78, 6.83, 32.79], [3.81, 1.32, 32.43], [7.17, 1.3, 31.78], [0.79, 1.34, 43.33], [-0.81, 4.1, 42.4], [2.38, 4.1, 41.52], [0.78, 1.35, 40.16], [-0.81, 4.11, 39.01], [2.37, 4.12, 37.91], [0.78, 1.36, 36.76], [-0.8, 4.14, 35.46], [2.49, 4.15, 34.21], [0.5, 1.53, 33.3], [-0.82, 4.2, 31.59], [2.65, 3.88, 30.58]], "largest_force_eV_per_A": 0.071}, "notes_on_the_results": {"warnings": ["The joined cell has rearranged, moving an atom of Mg in BaMg₂Sb₂ by 3.5 Å, and another search could end elsewhere.", "In the joined cell, through much of the slab of LaMg, some distances between neighbours have changed by about 0.4 Å beyond any strain, so it may no longer have the structure that is named."]}, "run_times": ["structure search with the learned potential PET-MAD and D3 (96 atoms): 153 s on 16 vCPUs (AMD EPYC).", "r²SCAN+rVV10 potentials and edges of a bulk crystal in our DFT code (5 atoms): 6 s on 16 vCPUs (AMD EPYC).", "HSE06 band edges of a bulk crystal in our DFT code (5 atoms): 8 s on 16 vCPUs (AMD EPYC).", "r²SCAN+rVV10 relaxation of a slab in our DFT code, 5 runs (36 to 96 atoms): 42 to 276 s each on 16 vCPUs (AMD EPYC).", "r²SCAN+rVV10 single point of a slab in our DFT code, 5 runs (36 to 96 atoms): 31 to 420 s each on 16 vCPUs (AMD EPYC)."]}